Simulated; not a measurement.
{"title": "Ordered monolayers of R–PO(OH)₂ (R = 12,12,12-trifluorododecyl) on bare NiAl(110)", "method": "Plane-wave PAW DFT in VASP 6.6.1, at 0 K with no vibrations. rev-vdW-DF2 relaxed the structures, and r²SCAN+rVV10, optB88-vdW and BEEF-vdW are single points on those. The three vdW-DFs use VASP's recommended PAW datasets at 500 eV, and r²SCAN+rVV10 harder ones at 600 eV. The single points have real-space projectors, a dipole correction and on a metal a finer mesh of k-points than the relaxations. Smearing is Gaussian, of 0.15 eV on a metal and otherwise 0.03, and energies are extrapolated to none. At each density, rigid molecules with extended chains were packed from random starts, the learned potential PET-MAD-S with D3 relaxed and varied the best of those, and DFT relaxed the lowest few. The free molecule is the lowest of up to four conformers, with its chain extended. A second search on the potential began from the lowest arrangements of the heads and their protons that it had found with ethyl tails.", "known_errors": "This kind of calculation missed our marks against measured monolayers, each of which was compared at its measured density, or else at the one with the lowest energy per molecule. For 33 layers the change of work function was off by 0.5 to 0.6 eV (69 to 87%, by the functional), mostly too negative, which is about as poor as guessing one value. Only 8 of those were measured from a clean face, and there rev-vdW-DF2 was off by 0.4 eV (56%). The tilts of 22 were off by 23° (109%), mostly too large. The thicknesses of 13 were off by 18%, and the densities of 18 by 19%, both mostly too small. The energies are unchecked. A second, harder search of 55 random layers found a packing over 0.1 eV lower for 3 of them, by up to 0.3 eV (16%). It moved their changes of work function, which depend strongly on the packing, by about 0.14 eV (12%) on average, and by up to 1.6 eV. Finer k-points moved 16 layers' energies by at most 0.02 eV (0.3% on average). The layer is a perfect crystal with at most three molecules in its cell, on a flat face. So small a cell can space the heads unevenly, which overstates a layer's crowding. A real layer has disordered chains, domains and pinholes, and may rebuild the face, as thiolates do on Cu, Ag and Au by binding adatoms. The search started from the stated form of the head, with acidic protons free to move, so another form may be lower. No barrier to forming the layer, or to its falling apart, was calculated. The energies leave out the entropy that a gas loses on binding, and any solvent, so they don't by themselves say which density forms. ", "face": {"name": "bare NiAl(110)", "made": "The slab was cut from the bulk crystal, with 4 atomic layers. The lowest 2 are held at the bulk's places. It keeps the lattice constants of r²SCAN+rVV10, and was relaxed again in each layer's own cell."}, "molecule": {"formula": "C₁₂H₂₄F₃O₃P", "smiles": "OP(=O)(O)CCCCCCCCCCCC(F)(F)F", "R": "12,12,12-trifluorododecyl"}, "equation": "R–PO(OH)₂ → RPO₃H* + ½ H₂", "notation": "* marks what is on the face, and a negative energy is downhill from the clean face and the gas. A tilt is from the face's normal, and the thickness runs from the clean face's highest atom to each molecule's highest, both other than H, and is averaged over the cell's molecules. The change of work function is that of the vacuum level over the face, against that under the slab.", "layers": [{"molecules_per_nm²": 4.33, "area_per_molecule_Å²": 23.1, "molecules_in_the_cell": 1, "k_points": "9×9", "energy_of_the_equation_per_molecule_eV": {"rev-vdW-DF2": -3.3, "r²SCAN+rVV10": -3.36, "optB88-vdW": -3.92, "BEEF-vdW": -2.94}, "energy_per_area_in_rev-vdW-DF2_eV_per_nm²": -14.3, "change_of_work_function_eV": {"rev-vdW-DF2": -0.19, "r²SCAN+rVV10": -0.29, "optB88-vdW": -0.17, "BEEF-vdW": -0.12}, "work_function_of_the_clean_slab_eV": {"rev-vdW-DF2": 4.95, "r²SCAN+rVV10": 4.9, "optB88-vdW": 4.92, "BEEF-vdW": 4.93}, "tilt_of_each_tail_degrees": [37], "thickness_Å": 16.6, "gauche_bonds_within_the_cell's_tails": 0, "each_molecule's_bonds_to_the_face_Å": ["O–Al 1.88, O–Al 1.91"], "packings_relaxed_with_the_potential": 240, "DFT's_other_packings_above_it_eV_per_molecule": [0.0, 0.0]}, {"molecules_per_nm²": 3.46, "area_per_molecule_Å²": 28.9, "molecules_in_the_cell": 2, "k_points": "4×8", "energy_of_the_equation_per_molecule_eV": {"rev-vdW-DF2": -3.23, "r²SCAN+rVV10": -3.27, "optB88-vdW": -3.82, "BEEF-vdW": -2.93}, "energy_per_area_in_rev-vdW-DF2_eV_per_nm²": -11.2, "change_of_work_function_eV": {"rev-vdW-DF2": -0.55, "r²SCAN+rVV10": -0.64, "optB88-vdW": -0.54, "BEEF-vdW": -0.48}, "work_function_of_the_clean_slab_eV": {"rev-vdW-DF2": 4.92, "r²SCAN+rVV10": 4.87, "optB88-vdW": 4.9, "BEEF-vdW": 4.91}, "tilt_of_each_tail_degrees": [50, 49], "thickness_Å": 14.2, "gauche_bonds_within_the_cell's_tails": 0, "each_molecule's_bonds_to_the_face_Å": ["O–Al 1.85, O–Al 1.95", "O–Al 1.89, O–Al 1.90"], "packings_relaxed_with_the_potential": 239, "DFT's_other_packings_above_it_eV_per_molecule": [0.22, 0.28]}, {"molecules_per_nm²": 2.89, "area_per_molecule_Å²": 34.6, "molecules_in_the_cell": 1, "k_points": "6×8", "energy_of_the_equation_per_molecule_eV": {"rev-vdW-DF2": -3.27, "r²SCAN+rVV10": -3.35, "optB88-vdW": -3.86, "BEEF-vdW": -2.91}, "energy_per_area_in_rev-vdW-DF2_eV_per_nm²": -9.4, "change_of_work_function_eV": {"rev-vdW-DF2": -1.14, "r²SCAN+rVV10": -1.22, "optB88-vdW": -1.15, "BEEF-vdW": -1.09}, "work_function_of_the_clean_slab_eV": {"rev-vdW-DF2": 4.92, "r²SCAN+rVV10": 4.88, "optB88-vdW": 4.9, "BEEF-vdW": 4.91}, "tilt_of_each_tail_degrees": [58], "thickness_Å": 12.5, "gauche_bonds_within_the_cell's_tails": 0, "each_molecule's_bonds_to_the_face_Å": ["O–Al 1.87, O–Al 1.91"], "packings_relaxed_with_the_potential": 240, "DFT's_other_packings_above_it_eV_per_molecule": [0.11, 0.19]}], "between_the_densities": {"molecules_per_nm²_with_the_lowest_energy_per_molecule": {"rev-vdW-DF2": 4.33, "r²SCAN+rVV10": 4.33, "optB88-vdW": 4.33, "BEEF-vdW": 4.33}, "one_density_is_within_0.05_eV_of_the_lowest_in_every_method": true, "energy_of_each_added_molecule_eV": {"from 2.89 to 3.46 per nm²": {"rev-vdW-DF2": -3.0, "r²SCAN+rVV10": -2.9, "optB88-vdW": -3.6, "BEEF-vdW": -3.0}, "from 3.46 to 4.33 per nm²": {"rev-vdW-DF2": -3.6, "r²SCAN+rVV10": -3.8, "optB88-vdW": -4.3, "BEEF-vdW": -3.0}}, "note": "An added molecule's energy is a small difference between two layers, which magnifies their errors several times."}, "structure_of_one_layer": {"molecules_per_nm²": 4.33, "cell_Å": [[-2.857, 4.041, 0.0], [-2.857, -4.041, 0.0], [0.0, 0.0, 42.0]], "atoms_Å": ["Ni -2.86 2.02 1.00 held", "Al -4.29 0.00 1.00 held", "Ni 0.00 0.00 3.02 held", "Al -1.43 -2.02 3.02 held", "Ni -2.86 -2.02 5.11", "Al -1.43 0.00 5.02", "Ni -2.87 0.01 6.89", "Al -1.45 2.02 7.37", "Ni -2.86 -2.02 1.00 held", "Al -1.43 0.00 1.00 held", "Ni -2.86 0.00 3.02 held", "Al -1.43 2.02 3.02 held", "Ni -2.86 2.02 5.05", "Al -4.28 0.00 5.01", "Ni 0.01 -0.00 6.89", "Al -1.41 -2.01 7.38", "O -4.44 2.07 9.29", "P -5.73 1.73 10.06", "O -7.01 1.98 9.24", "O -5.72 0.22 10.59", "C -5.76 2.70 11.56", "C -6.91 2.36 12.52", "C -7.05 3.42 13.61", "C -8.22 3.18 14.56", "C -8.33 4.26 15.64", "C -9.52 4.06 16.59", "C -9.62 5.14 17.66", "C -10.79 4.95 18.62", "C -10.87 6.04 19.69", "C -12.00 5.80 20.69", "C -12.04 6.87 21.78", "C -13.12 6.62 22.81", "F -13.19 7.61 23.74", "F -14.38 6.54 22.21", "F -12.95 5.44 23.47", "H -5.99 -0.47 9.93", "H -5.84 3.75 11.21", "H -4.78 2.60 12.05", "H -7.85 2.29 11.96", "H -6.74 1.36 12.97", "H -6.10 3.47 14.20", "H -7.16 4.41 13.13", "H -8.12 2.18 15.04", "H -9.16 3.14 13.98", "H -8.41 5.25 15.16", "H -7.40 4.28 16.23", "H -10.46 4.03 16.00", "H -9.44 3.06 17.07", "H -9.70 6.14 17.17", "H -8.67 5.18 18.23", "H -10.70 3.96 19.11", "H -11.74 4.92 18.04", "H -11.01 7.02 19.20", "H -9.91 6.09 20.23", "H -12.97 5.77 20.16", "H -11.87 4.80 21.16", "H -12.23 7.87 21.36", "H -11.09 6.92 22.33"]}, "run_times": ["rev-vdW-DF2 relaxation of a molecule in VASP, with the learned potential PET-MAD-S choosing the steps, 4 runs (43 atoms): 434 to 1,027 s each on 32 vCPUs (AMD EPYC).", "single points of a molecule in VASP, in rev-vdW-DF2, optB88-vdW, BEEF-vdW (43 atoms): 532 s on 32 vCPUs (AMD EPYC).", "single points of a molecule in VASP, in r²SCAN+rVV10 (43 atoms): 418 s on 32 vCPUs (AMD EPYC).", "rev-vdW-DF2 relaxation of a molecule in VASP, with the learned potential PET-MAD-S choosing the steps (2 atoms): 160 s on 8 vCPUs (AMD EPYC).", "single points of a molecule in VASP, in rev-vdW-DF2, optB88-vdW, BEEF-vdW (2 atoms): 206 s on 8 vCPUs (AMD EPYC).", "single points of a molecule in VASP, in r²SCAN+rVV10 (2 atoms): 183 s on 8 vCPUs (AMD EPYC).", "search over packings with the learned potential PET-MAD-S and D3, 12 runs (28 to 66 atoms): 112 to 528 s each on 16 vCPUs (AMD EPYC, Intel Xeon).", "rev-vdW-DF2 relaxation in VASP, with the learned potential PET-MAD-S choosing the steps, 10 runs (58 to 124 atoms): 1,604 to 6,811 s each on 32 vCPUs (AMD EPYC, Intel Xeon).", "rev-vdW-DF2 relaxation in VASP, with the learned potential PET-MAD-S choosing the steps, 7 runs (16 to 40 atoms): 409 to 1,402 s each on 16 vCPUs (AMD EPYC, Intel Xeon).", "single points in VASP, in rev-vdW-DF2, optB88-vdW, BEEF-vdW, 3 runs (58 to 124 atoms): 1,358 to 2,526 s each on 32 vCPUs (Intel Xeon).", "single points in VASP, in r²SCAN+rVV10, 6 runs (16 to 124 atoms): 2,711 to 7,458 s each on 32 vCPUs (AMD EPYC, Intel Xeon).", "single points in VASP, in rev-vdW-DF2, with spin, 3 runs (58 to 124 atoms): 573 to 1,027 s each on 32 vCPUs (AMD EPYC, Intel Xeon).", "single points in VASP, in rev-vdW-DF2, optB88-vdW, BEEF-vdW, 3 runs (16 to 40 atoms): 1,875 to 2,789 s each on 16 vCPUs (AMD EPYC).", "search over packings with the learned potential PET-MAD-S and D3, 6 runs (64 to 124 atoms): 327 to 921 s each on 32 vCPUs (AMD EPYC, Intel Xeon)."]}